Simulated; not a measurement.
{"material": "P4₂/nmc Zn₃P₂(101) on R-3m Bi₂Te₃(0001)", "family": "junctions of semiconductors and insulators", "design": {"substrate": "Bi2Te3", "film": "Zn3P2", "fit": 1}, "method": "One abrupt interface between two stoichiometric slabs in vacuum, at 0 K, with the film strained to the substrate. Indices are on the axes of each space group's standard setting. Each crystal was relaxed beforehand in r²SCAN+rVV10 in VASP. The learned potential PET-MAD ranked its faces and endings, and with D3 chose the arrangement, and but for magnetic metals and some other magnets set the film's thinning and inner displacements and each slab's far face, which DFT holds as they are. r²SCAN+rVV10 in our DFT code (PAW, 480 eV, dipole correction) relaxed up to 6 Å on each side of the interface, and the same atoms of each slab alone, for up to three pairs of endings. The values are those of the pair with the highest work of separation less the cost of its two cuts, which is the potential's less what the bare slabs gain in DFT. Band edges are those of the unstrained bulk crystals in HSE06, plus any spin–orbit shift, lined up by the atoms' potentials in each slab's middle, and followed to the interface along any field there. The spin–orbit shifts of Bi₂Te₃ are HSE06's own, on that build. They're how far the whole zone's edges move, against the mean potential, when the coupling is turned on. The spin–orbit shifts of Zn₃P₂ are from r²SCAN in VASP.", "check_against_measurements": {"summary": "The valence offsets were compared with published measurements on 103 pairs, whatever face was measured, and the conduction offsets on 40, many of them derived from measured gaps. They were 0.91 and 0.93 eV off (root mean square). Half of the valence offsets were within 0.38 eV, but 19 missed by over 1 eV, and the worst by 3.9 eV. Sorted afterwards, those with a face that is said to be made neutral by a partly filled plane, or with a warning of a field, did no better than predicting no change, and those with a gap of over 6 eV were about 1.2 eV off. The work and the dipole are unchecked. About a fifth of the library was added after this comparison: most of its magnets, ordered alloys and semimetals, every crystal of over 24 atoms, and those with Pr, Nd or a noble gas.", "properties": {"valence offset": {"bar": "missed, with a mean error in a change of 0.92 eV, against a bar of 0.35 and 1.76 for predicting no change", "least_change_taken_as_resolved": "0.95 eV"}, "conduction offset": {"bar": "missed, with a mean error in a change of 0.70 eV, against a bar of 0.35 and 1.42 for predicting no change", "least_change_taken_as_resolved": "0.95 eV"}}}, "known_limit": "Our DFT code often warns that a k-mesh, which is shifted off Γ, lacks the crystal's symmetry. For 107 bulk crystals with that warning, the HSE06 gaps were within 0.1 eV of VASP's. Its effect on the slabs is untested.", "warnings": ["Only those faces of Zn₃P₂ that have small cells were tried, so it may have one of lower energy.", "Nothing tests how far the two crystals would react in time, or whether this interface could be grown. Other faces, endings or oxygen contents can give very different values."], "caution": "Some of these results are doubtful; see the notes after them.", "substrate": {"formula": "Bi2Te3", "space_group": "R-3m", "lattice_lengths_A": [4.393, 4.393, 31.582], "face": "(0001)", "cells_in_the_ending": 1, "outer_planes_before_relaxing": "Te, Bi at 1.7 Å", "on_the_relaxed_bare_face": "each element's outermost atom lies at a depth of 0.0 Å for Te and 1.7 Å for Bi", "hse06_gap_eV": 0.08, "r2scan_rvv10_gap_without_spin_orbit_coupling_eV": 0.72, "spin_orbit_coupling_included": true, "bare_ionisation_energy_eV": 5.3, "bare_electron_affinity_eV": 5.21}, "film": {"formula": "Zn3P2", "space_group": "P4_2/nmc", "lattice_lengths_A": [7.996, 7.996, 11.306], "face": "(101)", "cells_in_the_ending": 1, "outer_planes_before_relaxing": "Zn₃, Zn₄ at 0.4 Å, P₈ at 1.0 Å, Zn₅ at 1.9 Å", "on_the_relaxed_bare_face": "each element's outermost atom lies at a depth of 0.0 Å for Zn and 0.6 Å for P", "note": "The lattice lengths are the unstrained crystal's, and the bare levels the strained film's.", "hse06_gap_eV": 1.17, "r2scan_rvv10_gap_without_spin_orbit_coupling_eV": 0.67, "spin_orbit_coupling_included": true, "bare_ionisation_energy_eV": 4.58, "bare_electron_affinity_eV": 3.41}, "fit": "1 cell of Zn₃P₂(101) on 6 of Bi₂Te₃(0001), with [010] along [10-10], in 100.3 Å² and 250 atoms; the film is strained by −4.8% and −4.8% in the plane and +3.1% along its normal", "values": {"valence_offset_eV": null, "conduction_offset_eV": null, "work_of_separation_J_per_m2": 0.43, "shortest_distance_across_A": 2.74, "interface_dipole_eV": null, "alignment": null}, "standard_errors": {"valence_offset_eV": null, "conduction_offset_eV": null, "interface_dipole_eV": null, "shortest_distance_across_A": 0.01}, "definitions": {"valence_offset_eV": "The film's valence edge less the substrate's.", "conduction_offset_eV": "The film's conduction edge less the substrate's.", "work_of_separation_J_per_m2": "The energy to part the interface into two relaxed slabs, with the film still strained.", "shortest_distance_across_A": "The shortest distance between an atom of the substrate and one of the film.", "interface_dipole_eV": "How far joining raises the film's levels against the substrate's, from where a common vacuum level puts them.", "standard_errors": "Rough allowances for tied endings, a field in a slab, charge in r²SCAN's bands or a semimetal's gap on the k-mesh. They aren't statistical, and leave out the method's own error."}, "search": ["the learned potential PET-MAD, with D3's dispersion, relaxed 32 placings of 2 pairs of endings, and has a work of separation of 0.55 J/m² for this one", "Bi₂Te₃ ends, before relaxing and in one cell of its face, in Te, Bi at 1.7 Å", "Zn₃P₂ ends, before relaxing and in one cell of its face, in Zn₃, Zn₄ at 0.4 Å, P₈ at 1.0 Å, Zn₅ at 1.9 Å"], "other_endings": null, "bonding": "shortest distance across 2.74 Å (Zn–Te, the film's atom first); contacts within 1.17 times their covalent radii and 0.7 Å of both atoms' shortest: Zn–Te 4.0 per nm² at 2.74–2.97 Å", "structure": {"cell_A": [[0.0, 7.609, 0.0], [-13.18, 0.0, 0.0], [0.0, 0.0, 71.68]], "symbols": "Te Bi Te Bi Te Te Bi Te Bi Te Te Bi Te Bi Te Te Bi Te Bi Te Te Bi Te Bi Te Te Bi Te Bi Te Te Bi Te Bi Te Te Bi Te Bi Te Te Bi Te Bi Te Te Bi Te Bi Te Te Bi Te Bi Te Te Bi Te Bi Te Te Bi Te Bi Te Te Bi Te Bi Te Te Bi Te Bi Te Te Bi Te Bi Te Te Bi Te Bi Te Te Bi Te Bi Te Zn Zn Zn Zn Zn Zn Zn P P P P P P P P Zn Zn Zn Zn Zn Zn Zn Zn Zn Zn P P P P P P P P Zn Zn Zn Zn Zn Zn Zn Zn Zn Zn Zn Zn Zn Zn P P P P P P P P Zn Zn Zn Zn Zn Zn Zn Zn Zn Zn P P P P P P P P Zn Zn Zn Zn Zn Zn Zn Zn Zn Zn Zn Zn Zn Zn P P P P P P P P Zn Zn Zn Zn Zn Zn Zn Zn Zn Zn P P P P P P P P Zn Zn Zn Zn Zn Zn Zn Zn Zn Zn Zn Zn Zn Zn P P P P P P P P Zn Zn Zn Zn Zn Zn Zn Zn Zn Zn P P P P P P P P Zn Zn Zn Zn Zn Zn Zn", "substrate_atoms": 90, "positions_from_the_learned_potential_A": [[-8.78, 0.0, 7.6], [-6.58, 1.27, 9.3], [-8.78, 2.54, 11.37], [-8.79, 0.0, 13.4], [-6.59, 1.27, 15.12], [-8.79, 2.54, 18.14], [-6.59, 3.8, 19.85], [-6.59, 1.27, 21.89], [-8.79, 2.54, 23.93], [-6.59, 3.8, 25.65], [-6.59, 1.27, 28.66], [-8.79, 2.54, 30.38], [-8.78, 0.04, 32.47], [-6.63, 1.31, 34.44], [-8.89, 2.63, 36.23], [-10.98, 3.81, 7.6], [-8.78, 5.08, 9.3], [-10.98, 6.34, 11.37], [-10.98, 3.8, 13.4], [-8.79, 5.07, 15.12], [-10.98, 6.34, 18.14], [-8.79, 7.61, 19.85], [-8.79, 5.07, 21.89], [-10.98, 6.34, 23.93], [-8.79, 7.61, 25.65], [-8.79, 5.07, 28.66], [-10.98, 6.34, 30.38], [-11.02, 3.81, 32.45], [-8.8, 5.04, 34.42], [-10.91, 6.35, 36.15], [-4.39, 0.0, 7.6], [-2.19, 1.27, 9.3], [-4.39, 2.54, 11.37], [-4.39, 0.0, 13.4], [-2.2, 1.27, 15.12], [-4.39, 2.54, 18.14], [-2.2, 3.8, 19.85], [-2.2, 1.27, 21.89], [-4.39, 2.54, 23.93], [-2.2, 3.8, 25.65], [-2.2, 1.27, 28.66], [-4.39, 2.54, 30.38], [-4.46, 0.02, 32.49], [-2.17, 1.23, 34.47], [-4.32, 2.54, 36.18], [-6.58, 3.81, 7.6], [-4.39, 5.08, 9.3], [-6.59, 6.34, 11.37], [-6.59, 3.8, 13.4], [-4.39, 5.07, 15.12], [-6.59, 6.34, 18.14], [-4.39, 7.61, 19.85], [-4.39, 5.07, 21.89], [-6.59, 6.34, 23.93], [-4.39, 7.61, 25.65], [-4.39, 5.07, 28.66], [-6.59, 6.34, 30.38], [-6.56, 3.77, 32.47], [-4.34, 5.08, 34.48], [-6.61, 6.26, 36.14], [-13.17, 0.0, 7.6], [-10.98, 1.27, 9.3], [-13.18, 2.54, 11.37], [-13.18, 0.0, 13.4], [-10.98, 1.27, 15.12], [-13.18, 2.54, 18.14], [-10.98, 3.8, 19.85], [-10.98, 1.27, 21.89], [-13.18, 2.54, 23.93], [-10.98, 3.8, 25.65], [-10.98, 1.27, 28.66], [-0.0, 2.54, 30.38], [-13.16, 7.56, 32.47], [-11.01, 1.3, 34.48], [-0.06, 2.46, 36.24], [-2.19, 3.81, 7.6], [-13.17, 5.08, 9.3], [-2.19, 6.34, 11.37], [-2.2, 3.8, 13.4], [-0.0, 5.07, 15.12], [-2.2, 6.34, 18.14], [-0.0, 7.61, 19.85], [-0.0, 5.07, 21.89], [-2.2, 6.34, 23.93], [-0.0, 7.61, 25.65], [-13.18, 5.07, 28.66], [-2.2, 6.34, 30.38], [-2.18, 3.81, 32.47], [-0.05, 5.04, 34.48], [-2.21, 6.37, 36.23], [-0.26, 1.1, 64.08], [-10.09, 2.97, 63.67], [-10.1, 6.91, 63.72], [-3.53, 6.9, 63.54], [-3.54, 3.03, 63.56], [-6.72, 4.91, 63.54], [-6.84, 1.11, 63.37], [-4.54, 4.97, 63.21], [-7.91, 3.06, 63.21], [-1.29, 2.97, 63.28], [-1.27, 6.84, 63.26], [-7.91, 6.78, 63.28], [-11.24, 4.94, 63.34], [-4.63, 1.16, 63.19], [-11.31, 1.13, 63.38], [-2.07, 4.91, 62.16], [-9.27, 4.94, 62.03], [-12.5, 6.47, 62.05], [-12.56, 3.46, 62.08], [-2.01, 1.11, 61.97], [-4.8, 4.98, 60.88], [-11.06, 1.16, 61.01], [-7.8, 7.03, 60.91], [-7.75, 2.82, 60.84], [-4.76, 1.18, 60.84], [-8.92, 4.93, 59.78], [-9.03, 1.13, 59.9], [-2.37, 4.89, 59.85], [-12.24, 3.04, 59.81], [-5.68, 3.08, 59.8], [-5.72, 6.89, 59.83], [-12.19, 6.89, 59.78], [-2.42, 1.07, 59.71], [-0.18, 4.99, 59.25], [-0.23, 1.16, 59.15], [-3.38, 6.76, 59.06], [-3.33, 3.01, 59.04], [-10.13, 3.23, 58.88], [-10.09, 6.64, 58.85], [-6.9, 4.97, 58.76], [-8.86, 1.12, 57.53], [-5.64, 2.87, 57.42], [-5.68, 7.07, 57.46], [-12.39, 6.95, 57.25], [-12.44, 3.09, 57.27], [-2.33, 4.93, 57.09], [-2.41, 1.1, 56.94], [-0.15, 5.03, 56.5], [-3.51, 3.05, 56.48], [-10.12, 2.97, 56.49], [-10.05, 6.82, 56.46], [-3.58, 6.8, 56.52], [-6.8, 4.97, 56.43], [-0.21, 1.21, 56.43], [-6.85, 1.17, 56.46], [-10.97, 4.91, 55.49], [-4.76, 4.92, 55.41], [-7.97, 6.69, 55.43], [-8.05, 3.28, 55.48], [-11.0, 1.09, 55.41], [-0.39, 5.01, 54.17], [-3.41, 7.01, 54.14], [-3.32, 2.82, 54.11], [-6.6, 1.18, 54.15], [-0.42, 1.19, 54.09], [-4.52, 4.93, 53.1], [-4.56, 1.14, 53.13], [-11.17, 4.89, 53.14], [-7.86, 3.05, 53.1], [-1.26, 3.12, 53.09], [-1.33, 6.89, 53.12], [-7.8, 6.91, 53.06], [-11.23, 1.07, 53.07], [-8.97, 5.0, 52.64], [-9.04, 1.16, 52.49], [-12.17, 6.76, 52.34], [-12.12, 3.01, 52.31], [-5.74, 3.23, 52.15], [-5.69, 6.64, 52.12], [-2.51, 4.97, 52.04], [-4.47, 1.12, 50.8], [-1.24, 2.87, 50.69], [-1.29, 7.07, 50.73], [-8.0, 6.95, 50.52], [-8.05, 3.09, 50.54], [-11.12, 4.93, 50.36], [-11.19, 1.1, 50.21], [-8.93, 5.03, 49.77], [-12.29, 3.05, 49.75], [-5.72, 2.97, 49.76], [-5.66, 6.82, 49.73], [-12.36, 6.8, 49.79], [-2.4, 4.97, 49.7], [-8.99, 1.21, 49.7], [-2.45, 1.17, 49.73], [-6.57, 4.91, 48.76], [-0.37, 4.92, 48.68], [-3.58, 6.69, 48.7], [-3.66, 3.28, 48.75], [-6.6, 1.09, 48.68], [-9.17, 5.01, 47.44], [-2.21, 1.18, 47.42], [-12.19, 7.01, 47.41], [-12.11, 2.82, 47.38], [-9.2, 1.19, 47.36], [-0.12, 4.93, 46.37], [-0.17, 1.14, 46.4], [-6.78, 4.89, 46.41], [-3.47, 3.05, 46.37], [-10.05, 3.12, 46.36], [-10.11, 6.89, 46.39], [-3.41, 6.91, 46.33], [-6.83, 1.07, 46.34], [-4.57, 5.0, 45.91], [-4.65, 1.16, 45.76], [-7.77, 6.76, 45.61], [-7.72, 3.01, 45.58], [-1.35, 3.23, 45.42], [-1.3, 6.64, 45.39], [-11.29, 4.97, 45.31], [-0.07, 1.12, 44.07], [-10.03, 2.87, 43.96], [-10.07, 7.07, 44.0], [-3.56, 7.06, 43.75], [-3.51, 3.13, 43.87], [-6.74, 4.93, 43.62], [-6.77, 1.16, 43.43], [-4.51, 5.07, 43.3], [-7.95, 3.07, 42.99], [-1.22, 3.0, 43.02], [-1.29, 6.79, 43.0], [-7.94, 6.84, 43.1], [-11.11, 5.03, 42.95], [-4.56, 1.34, 43.0], [-11.24, 1.17, 43.06], [-2.24, 4.87, 41.99], [-9.09, 5.0, 41.83], [-12.41, 6.67, 41.92], [-12.3, 3.29, 42.0], [-2.13, 1.13, 41.9], [-4.86, 5.09, 41.01], [-7.69, 7.16, 40.74], [-7.76, 2.71, 40.6], [-10.99, 1.12, 40.76], [-4.76, 1.42, 40.64], [-8.79, 5.03, 39.5], [-9.03, 1.04, 39.56], [-2.48, 4.75, 39.66], [-12.09, 3.13, 39.65], [-5.74, 3.37, 39.74], [-5.56, 7.0, 39.89], [-12.38, 6.97, 39.58], [-2.42, 1.17, 39.57], [-0.25, 4.96, 39.45], [-0.22, 1.36, 39.06], [-3.32, 6.77, 39.18], [-3.63, 2.96, 38.79], [-9.92, 3.14, 38.87], [-10.23, 6.68, 38.84], [-6.64, 5.3, 38.65]], "relaxed_positions_A": [[-8.78, 0.0, 7.6], [-6.58, 1.27, 9.3], [-8.78, 2.54, 11.37], [-8.79, 0.0, 13.4], [-6.59, 1.27, 15.12], [-8.79, 2.54, 18.14], [-6.59, 3.8, 19.85], [-6.59, 1.27, 21.89], [-8.79, 2.54, 23.93], [-6.59, 3.8, 25.65], [-6.59, 1.27, 28.66], [-8.79, 2.54, 30.38], [-8.77, 0.03, 32.45], [-6.61, 1.28, 34.39], [-8.84, 2.59, 36.2], [-10.98, 3.81, 7.6], [-8.78, 5.08, 9.3], [-10.98, 6.34, 11.37], [-10.98, 3.8, 13.4], [-8.79, 5.07, 15.12], [-10.98, 6.34, 18.14], [-8.79, 7.61, 19.85], [-8.79, 5.07, 21.89], [-10.98, 6.34, 23.93], [-8.79, 7.61, 25.65], [-8.79, 5.07, 28.66], [-10.98, 6.34, 30.38], [-11.01, 3.8, 32.42], [-8.8, 5.04, 34.43], [-10.94, 6.33, 36.14], [-4.39, 0.0, 7.6], [-2.19, 1.27, 9.3], [-4.39, 2.54, 11.37], [-4.39, 0.0, 13.4], [-2.2, 1.27, 15.12], [-4.39, 2.54, 18.14], [-2.2, 3.8, 19.85], [-2.2, 1.27, 21.89], [-4.39, 2.54, 23.93], [-2.2, 3.8, 25.65], [-2.2, 1.27, 28.66], [-4.39, 2.54, 30.38], [-4.43, -0.01, 32.46], [-2.17, 1.23, 34.46], [-4.33, 2.51, 36.18], [-6.58, 3.81, 7.6], [-4.39, 5.08, 9.3], [-6.59, 6.34, 11.37], [-6.59, 3.8, 13.4], [-4.39, 5.07, 15.12], [-6.59, 6.34, 18.14], [-4.39, 7.61, 19.85], [-4.39, 5.07, 21.89], [-6.59, 6.34, 23.93], [-4.39, 7.61, 25.65], [-4.39, 5.07, 28.66], [-6.59, 6.34, 30.38], [-6.56, 3.77, 32.45], [-4.35, 5.06, 34.49], [-6.62, 6.28, 36.14], [-13.17, 0.0, 7.6], [-10.98, 1.27, 9.3], [-13.18, 2.54, 11.37], [-13.18, 0.0, 13.4], [-10.98, 1.27, 15.12], [-13.18, 2.54, 18.14], [-10.98, 3.8, 19.85], [-10.98, 1.27, 21.89], [-13.18, 2.54, 23.93], [-10.98, 3.8, 25.65], [-10.98, 1.27, 28.66], [0.0, 2.54, 30.38], [-13.16, 7.58, 32.44], [-11.0, 1.29, 34.47], [-0.04, 2.49, 36.19], [-2.19, 3.81, 7.6], [-13.17, 5.08, 9.3], [-2.19, 6.34, 11.37], [-2.2, 3.8, 13.4], [0.0, 5.07, 15.12], [-2.2, 6.34, 18.14], [0.0, 7.61, 19.85], [0.0, 5.07, 21.89], [-2.2, 6.34, 23.93], [0.0, 7.61, 25.65], [-13.18, 5.07, 28.66], [-2.2, 6.34, 30.38], [-2.19, 3.81, 32.44], [-0.04, 5.04, 34.43], [-2.19, 6.36, 36.21], [-0.26, 1.11, 64.1], [-10.09, 2.98, 63.69], [-10.09, 6.92, 63.73], [-3.52, 6.91, 63.55], [-3.54, 3.04, 63.57], [-6.71, 4.92, 63.56], [-6.84, 1.12, 63.39], [-4.53, 4.98, 63.23], [-7.91, 3.07, 63.23], [-1.28, 2.98, 63.3], [-1.26, 6.84, 63.28], [-7.91, 6.79, 63.29], [-11.23, 4.95, 63.36], [-4.62, 1.17, 63.21], [-11.31, 1.14, 63.39], [-2.07, 4.92, 62.18], [-9.27, 4.95, 62.05], [-12.5, 6.48, 62.07], [-12.56, 3.47, 62.1], [-2.01, 1.12, 61.99], [-4.8, 4.99, 60.89], [-11.05, 1.17, 61.03], [-7.79, 7.04, 60.92], [-7.75, 2.83, 60.86], [-4.76, 1.19, 60.86], [-8.91, 4.94, 59.8], [-9.03, 1.14, 59.92], [-2.36, 4.9, 59.87], [-12.24, 3.05, 59.83], [-5.67, 3.09, 59.81], [-5.72, 6.9, 59.84], [-12.18, 6.9, 59.79], [-2.42, 1.08, 59.72], [-0.17, 5.0, 59.27], [-0.22, 1.17, 59.17], [-3.38, 6.77, 59.08], [-3.33, 3.02, 59.06], [-10.13, 3.24, 58.9], [-10.08, 6.65, 58.86], [-6.9, 4.98, 58.78], [-8.86, 1.13, 57.54], [-5.63, 2.88, 57.44], [-5.68, 7.08, 57.47], [-12.39, 6.96, 57.26], [-12.44, 3.1, 57.29], [-2.33, 4.94, 57.11], [-2.41, 1.11, 56.96], [-0.14, 5.04, 56.52], [-3.5, 3.06, 56.5], [-10.11, 2.98, 56.5], [-10.05, 6.83, 56.48], [-3.57, 6.81, 56.53], [-6.79, 4.98, 56.45], [-0.2, 1.22, 56.45], [-6.84, 1.18, 56.48], [-10.96, 4.92, 55.5], [-4.76, 4.93, 55.43], [-7.97, 6.7, 55.45], [-8.05, 3.29, 55.49], [-10.99, 1.1, 55.43], [-0.38, 5.02, 54.18], [-3.4, 7.02, 54.16], [-3.32, 2.83, 54.12], [-6.6, 1.19, 54.17], [-0.42, 1.2, 54.11], [-4.52, 4.94, 53.12], [-4.56, 1.15, 53.15], [-11.17, 4.9, 53.16], [-7.86, 3.06, 53.12], [-1.26, 3.13, 53.11], [-1.32, 6.9, 53.13], [-7.8, 6.92, 53.08], [-11.22, 1.08, 53.09], [-8.96, 5.01, 52.66], [-9.04, 1.17, 52.5], [-12.17, 6.77, 52.35], [-12.11, 3.02, 52.33], [-5.74, 3.24, 52.17], [-5.69, 6.65, 52.14], [-2.5, 4.98, 52.05], [-4.46, 1.13, 50.81], [-1.24, 2.88, 50.71], [-1.29, 7.08, 50.74], [-7.99, 6.96, 50.54], [-8.05, 3.1, 50.56], [-11.11, 4.94, 50.38], [-11.19, 1.11, 50.23], [-8.93, 5.04, 49.79], [-12.29, 3.06, 49.77], [-5.72, 2.98, 49.77], [-5.65, 6.83, 49.75], [-12.36, 6.81, 49.8], [-2.4, 4.98, 49.72], [-8.99, 1.22, 49.72], [-2.45, 1.18, 49.75], [-6.57, 4.92, 48.78], [-0.36, 4.93, 48.7], [-3.57, 6.7, 48.72], [-3.66, 3.29, 48.76], [-6.6, 1.1, 48.7], [-9.17, 5.02, 47.45], [-2.21, 1.19, 47.44], [-12.19, 7.02, 47.43], [-12.11, 2.83, 47.39], [-9.2, 1.2, 47.38], [-0.12, 4.94, 46.39], [-0.17, 1.15, 46.42], [-6.77, 4.9, 46.43], [-3.47, 3.06, 46.39], [-10.04, 3.13, 46.38], [-10.11, 6.9, 46.4], [-3.4, 6.92, 46.35], [-6.83, 1.08, 46.36], [-4.57, 5.01, 45.93], [-4.64, 1.17, 45.77], [-7.77, 6.77, 45.62], [-7.72, 3.02, 45.6], [-1.34, 3.24, 45.44], [-1.29, 6.65, 45.41], [-11.29, 4.98, 45.32], [-0.07, 1.13, 44.08], [-10.02, 2.88, 43.98], [-10.07, 7.08, 44.01], [-3.57, 7.05, 43.78], [-3.53, 3.15, 43.87], [-6.76, 4.93, 43.64], [-6.75, 1.16, 43.51], [-4.52, 5.08, 43.26], [-7.94, 3.06, 42.99], [-1.22, 3.02, 43.03], [-1.28, 6.8, 43.0], [-7.94, 6.86, 43.1], [-11.1, 5.02, 42.96], [-4.55, 1.33, 43.02], [-11.24, 1.18, 43.04], [-2.24, 4.88, 41.97], [-9.08, 5.0, 41.84], [-12.4, 6.67, 41.92], [-12.31, 3.29, 41.97], [-2.13, 1.14, 41.9], [-4.9, 5.08, 40.99], [-7.66, 7.18, 40.77], [-7.75, 2.66, 40.65], [-10.96, 1.11, 40.75], [-4.79, 1.42, 40.69], [-8.82, 5.05, 39.5], [-9.0, 1.02, 39.53], [-2.46, 4.75, 39.63], [-12.08, 3.13, 39.61], [-5.77, 3.34, 39.71], [-5.55, 7.01, 39.84], [-12.4, 6.95, 39.58], [-2.42, 1.18, 39.57], [-0.24, 4.94, 39.43], [-0.22, 1.35, 39.16], [-3.29, 6.77, 39.22], [-3.63, 2.96, 38.84], [-9.89, 3.11, 38.93], [-10.25, 6.7, 38.89], [-6.67, 5.29, 38.7]], "largest_force_eV_per_A": 0.021}, "notes_on_the_results": {"warnings": ["Spin–orbit coupling may close or invert Bi₂Te₃'s gap, so its edges may be out by a few tenths of an eV.", "The comparison with measurements had no search of the whole zone, and took every spin–orbit shift from r²SCAN, so it doesn't test how the edges of Bi₂Te₃ are found here.", "Another pair of endings ties with the first, in this ranking or in the potential's alone, so its values could have come first."], "why_null": "Values of other_endings, valence_offset_eV, conduction_offset_eV, interface_dipole_eV and alignment that aren't known to be sound are left out."}, "run_times": ["structure search with the learned potential PET-MAD and D3 (250 atoms): 627 s on 16 vCPUs (AMD EPYC).", "r²SCAN+rVV10 potentials and edges of a bulk crystal in our DFT code, 2 runs (5 to 40 atoms): 7 to 21 s each on 16 vCPUs (AMD EPYC).", "HSE06 band edges of a bulk crystal in our DFT code (5 atoms): 10 s on 16 vCPUs (AMD EPYC).", "HSE06 band edges of a bulk crystal in our DFT code (40 atoms): 12 s on 60 vCPUs (AMD EPYC).", "r²SCAN+rVV10 relaxation of a slab in our DFT code, 5 runs (90 to 250 atoms): 137 to 2,240 s each on 16 vCPUs (Intel Xeon).", "r²SCAN+rVV10 single point of a slab in our DFT code, 2 runs (250 atoms): 613 to 696 s each on 60 vCPUs (Intel Xeon).", "r²SCAN+rVV10 single point of a slab in our DFT code, 3 runs (90 to 160 atoms): 160 to 264 s each on 16 vCPUs (Intel Xeon).", "HSE06 band edges of Bi₂Te₃, at listed points and over the zone, in our DFT code (5 atoms): 14 s on 16 vCPUs (AMD EPYC).", "HSE06 band edges of Bi₂Te₃ over the zone, without and with spin–orbit coupling, each started from r²SCAN, in our DFT code (5 atoms): 174 s on 16 vCPUs (Intel Xeon).", "HSE06 band edges of Zn₃P₂, at listed points and over the zone, in our DFT code (40 atoms): 39 s on 16 vCPUs (AMD EPYC)."]}